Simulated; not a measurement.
{"material": "Fm-3m TaC(100) on P31c Si₃N₄(10-10)", "family": "metals on semiconductors and insulators", "design": {"substrate": "Si3N4 P31c", "film": "TaC", "fit": 1}, "method": "One abrupt interface between two stoichiometric slabs in vacuum, at 0 K, with the film strained to the substrate. Indices are on the axes of each space group's standard setting. Each crystal was relaxed beforehand in r²SCAN+rVV10 in VASP. The learned potential PET-MAD ranked its faces and endings, and with D3 chose the arrangement, and but for magnetic metals and some other magnets set the film's thinning and inner displacements and each slab's far face, which DFT holds as they are. r²SCAN+rVV10 in our DFT code (PAW, 480 eV, dipole correction) relaxed up to 6 Å on each side of the interface, and the same atoms of each slab alone, for up to three pairs of endings. The values are those of the pair with the highest work of separation less the cost of its two cuts, which is the potential's less what the bare slabs gain in DFT. Band edges are those of the unstrained bulk crystals in HSE06, plus any spin–orbit shift from r²SCAN in VASP, lined up by the atoms' potentials in each slab's middle, and followed to the interface along any field there.", "check_against_measurements": {"summary": "The barriers were compared with published measurements on 249 pairs, whatever face was measured and with a pair's two barriers related by its measured gap, and were 0.45 eV off for electrons and 0.53 for holes (root mean square), with the largest misses on wide gaps. Their differences between two substrates under one metal beat predicting none, though for electrons only narrowly without the gaps of over 5 eV, but those between two metals on one substrate didn't: they were 0.44 eV off against 0.38, though 70% of those measured at 0.2 eV or more had the right sign. The works were compared with those of 62 pairs, mostly from liquid drops on ceramics or glass and then raised by 28% (the median by which the solid metals' calculated surface energies exceed their liquids' measured surface tensions), and were 0.76 J/m² too high on average, most of all on nitrides, SiC and diamond, and their differences were worse than predicting none (1.04 against 0.54 J/m²). The dipole is unchecked. Where two metals' barriers were calculated to differ by 0.65 eV or more, the measured difference was typically a third of that, so a ranking of metals is the calculation's, and may not hold in real contacts. The 25 electron barriers that were calculated at 0.6 eV or less, with 1.5 eV or more for holes, were 0.5 eV too low on average. About a fifth of the library was added after this comparison: most of its magnets, ordered alloys and semimetals, every crystal of over 24 atoms, and those with Pr, Nd or a noble gas. Eleven electron barriers with those metals, seven of them Cr's, were then 0.77 eV off, or 0.43 without Cr on BN, which was 2.2 eV too low. Three more were stopped unfinished.", "properties": {"electron barrier": {"bar": "missed, with an error in a change of substrate of 0.63 eV, against a bar of 0.40 and 1.31 for predicting no change", "least_change_taken_as_resolved": "0.65 eV"}, "hole barrier": {"bar": "missed, with an error in a change of substrate of 0.80 eV, against a bar of 0.40 and 1.71 for predicting no change", "least_change_taken_as_resolved": "0.8 eV"}}, "failed": {"a barrier's change between two metals on one substrate": "an error of 0.44 eV, against a bar of 0.40 and 0.38 for predicting no change", "work of separation": "an error in a change of 1.04 J/m², against a bar of 0.45 and 0.54 for predicting no change"}}, "warnings": ["Only those faces of Si₃N₄ that have small cells were tried, so it may have one of lower energy.", "Nothing tests how far the two crystals would react in time, or whether this interface could be grown. Other faces, endings or oxygen contents can give very different values."], "caution": "Some of these results are doubtful; see the notes after them.", "substrate": {"formula": "Si3N4", "space_group": "P31c", "lattice_lengths_A": [7.744, 7.744, 5.614], "face": "(10-10)", "cells_in_the_ending": 1, "outer_planes_before_relaxing": "Si, SiN at 0.7 Å, N₄ at 1.2 Å, Si at 1.7 Å (the cut goes through a plane of Si₂, and leaves it partly filled, with Si)", "on_the_relaxed_bare_face": "each element's outermost atom lies at a depth of 0.0 Å for Si and 0.1 Å for N", "hse06_gap_eV": 6.14, "r2scan_rvv10_gap_without_spin_orbit_coupling_eV": 5.31, "spin_orbit_coupling_included": false, "bare_ionisation_energy_eV": 6.66, "bare_electron_affinity_eV": 0.52}, "film": {"formula": "TaC", "space_group": "Fm-3m", "lattice_lengths_A": [4.455, 4.455, 4.455], "face": "(100)", "cells_in_the_ending": 1, "outer_planes_before_relaxing": "TaC, TaC at 2.2 Å", "on_the_relaxed_bare_face": "each element's outermost atom lies at a depth of 0.0 Å for C and 0.2 Å for Ta", "note": "The lattice lengths are the unstrained crystal's, and the bare levels the strained film's.", "bare_work_function_eV": 3.66}, "fit": "9 cells of TaC(100) on 2 of Si₃N₄(10-10), with [011] along [1-213], in 86.9 Å² and 276 atoms; the film is strained by +1.5% and −4.0% in the plane and +0.4% along its normal", "values": {"electron_barrier_eV": 3.44, "hole_barrier_eV": 2.71, "work_of_separation_J_per_m2": 2.08, "shortest_distance_across_A": 1.82, "interface_dipole_eV": -0.3}, "standard_errors": {}, "definitions": {"electron_barrier_eV": "The substrate's conduction edge less the Fermi level.", "hole_barrier_eV": "The Fermi level less the substrate's valence edge.", "work_of_separation_J_per_m2": "The energy to part the interface into two relaxed slabs, with the film still strained.", "shortest_distance_across_A": "The shortest distance between an atom of the substrate and one of the film.", "interface_dipole_eV": "How far joining raises the film's levels against the substrate's, from where a common vacuum level puts them."}, "search": ["the learned potential PET-MAD, with D3's dispersion, relaxed 32 placings of 2 pairs of endings, and has a work of separation of 2.14 J/m² for this one", "Si₃N₄ ends, before relaxing and in one cell of its face, in Si, SiN at 0.7 Å, N₄ at 1.2 Å, Si at 1.7 Å (the cut goes through a plane of Si₂, and leaves it partly filled, with Si)", "TaC ends, before relaxing and in one cell of its face, in TaC, TaC at 2.2 Å"], "other_endings": ["in the same DFT with Si₃N₄ ending in N₂, Si₂N at 0.5 Å, Si at 1.1 Å, Si at 1.7 Å (the cut goes through a plane of N₄, and leaves it partly filled, with N₂), which ranks 0.62 J/m² behind: electron barrier 3.80 eV, hole barrier 2.34 eV, dipole −2.43 eV and work of separation 1.69 J/m², with a bare ionisation energy of 8.44 eV for Si₃N₄ and C–Si nearest across (its joined cell's furthest atom, of N, moved 1.30 Å; less sure, for a rearranged joined cell and a rearranged bare slab)"], "bonding": "shortest distance across 1.82 Å (C–Si, the film's atom first); contacts within 1.17 times their covalent radii and 0.7 Å of both atoms' shortest: C–Si 3.5 per nm² at 1.82–1.88 Å, Ta–N 6.9 per nm² at 2.07–2.70 Å", "structure": {"cell_A": [[5.614, 7.744, 0.0], [-5.614, 7.744, 0.0], [0.0, 0.0, 46.08]], "symbols": "Si Si N N N N N Si Si Si Si N N N N N N Si Si Si Si N N N N N Si Si Si Si N N N N N Si Si Si Si N N N N N N Si Si Si Si N N N N N Si Si Si Si N N N N N Si Si Si Si N N N N N N Si Si Si Si N N N N N Si Si Si Si N N N N N Si Si Si Si N N N N N N Si Si Si Si N N N N N Si Si Si Si N N N N N Si Si Si Si N N N N N N Si Si Si Si N N N N N Si Si Si Si N N N N N Si Si Si Si N N N N N N Si Si Si Si N N N N N Si Si Ta C Ta C Ta C Ta C Ta C Ta C Ta C Ta C Ta C Ta C Ta C Ta C Ta C Ta C Ta C Ta C Ta C Ta C Ta C Ta C Ta C Ta C Ta C Ta C Ta C Ta C Ta C Ta C Ta C Ta C Ta C Ta C Ta C Ta C Ta C Ta C Ta C Ta C Ta C Ta C Ta C Ta C Ta C Ta C Ta C Ta C Ta C Ta C Ta C Ta C Ta C Ta C Ta C Ta C", "substrate_atoms": 168, "positions_from_the_learned_potential_A": [[-0.04, 8.5, 6.92], [-2.97, 10.08, 7.55], [-4.02, 8.8, 7.07], [-1.34, 9.38, 7.4], [2.19, 3.83, 7.2], [0.08, 6.88, 7.42], [2.95, 6.31, 7.77], [1.68, 7.31, 8.03], [4.45, 6.42, 8.53], [-1.21, 9.33, 9.21], [2.66, 4.72, 8.52], [-1.27, 12.6, 9.21], [-2.72, 10.05, 9.36], [1.59, 7.73, 9.7], [4.46, 7.7, 9.71], [0.17, 2.43, 9.7], [1.47, 4.97, 9.83], [-0.03, 11.85, 10.14], [-4.01, 9.36, 10.23], [1.62, 6.41, 10.78], [4.44, 7.4, 11.38], [0.22, 6.51, 11.8], [3.02, 6.5, 11.78], [-0.32, 11.62, 11.87], [-4.08, 9.43, 11.95], [-1.28, 8.9, 12.25], [-0.0, 10.05, 12.52], [-0.0, 12.97, 12.91], [-2.81, 9.09, 13.07], [2.81, 6.17, 13.46], [1.53, 5.03, 13.73], [-1.28, 13.3, 14.03], [2.49, 7.74, 14.11], [0.22, 2.66, 14.21], [-2.59, 10.37, 14.23], [1.64, 3.56, 14.64], [-1.17, 10.3, 15.22], [-1.17, 13.24, 15.77], [-2.81, 7.97, 15.79], [-1.28, 8.77, 16.04], [3.02, 6.32, 16.32], [1.64, 3.87, 16.34], [-1.16, 11.62, 16.34], [0.22, 6.32, 16.36], [-4.08, 8.77, 16.65], [-0.0, 7.97, 16.89], [1.64, 5.5, 16.92], [1.64, 2.56, 17.47], [-1.17, 11.3, 18.04], [0.22, 2.63, 18.46], [-2.59, 10.41, 18.48], [-0.32, 7.74, 18.58], [1.53, 5.56, 18.65], [-1.28, 12.77, 18.96], [-0.0, 13.92, 19.23], [-0.0, 9.09, 19.61], [2.81, 5.22, 19.78], [-2.81, 10.05, 20.16], [-4.08, 8.9, 20.43], [-1.28, 9.45, 20.7], [2.46, 3.88, 20.82], [0.23, 6.51, 20.92], [3.03, 6.51, 20.92], [1.64, 7.43, 21.32], [4.44, 6.44, 21.93], [-1.18, 9.41, 22.4], [2.79, 4.1, 22.5], [-1.29, 12.66, 22.73], [-2.61, 10.19, 22.97], [-4.01, 7.65, 23.02], [-1.2, 7.79, 22.93], [0.15, 2.33, 23.44], [1.66, 4.94, 23.45], [-0.05, 11.88, 23.61], [-3.92, 9.27, 23.53], [1.67, 6.53, 24.15], [4.44, 7.38, 24.82], [0.14, 6.3, 24.81], [2.8, 6.99, 25.39], [-0.55, 11.62, 25.25], [-3.98, 9.2, 25.27], [-1.14, 8.7, 25.6], [-0.16, 10.08, 25.85], [-2.79, 8.25, 26.06], [-0.04, 0.75, 6.92], [2.64, 10.08, 7.55], [1.6, 8.8, 7.07], [4.28, 9.38, 7.4], [2.19, 11.58, 7.2], [0.08, 14.63, 7.42], [-2.66, 6.31, 7.77], [-3.93, 7.31, 8.03], [-1.16, 6.42, 8.53], [4.41, 9.33, 9.21], [-2.96, 4.72, 8.52], [-1.27, 4.86, 9.21], [2.89, 10.05, 9.36], [-4.03, 7.73, 9.7], [-1.15, 7.7, 9.71], [0.17, 10.17, 9.7], [1.47, 12.72, 9.83], [-0.03, 4.11, 10.14], [1.6, 9.36, 10.23], [-4.0, 6.41, 10.78], [-1.17, 7.4, 11.38], [0.22, 14.25, 11.8], [-2.6, 6.5, 11.78], [-0.32, 3.87, 11.87], [1.53, 9.43, 11.95], [4.34, 8.9, 12.25], [-0.0, 2.3, 12.52], [-0.0, 5.22, 12.91], [2.81, 9.09, 13.07], [-2.81, 6.17, 13.46], [1.53, 12.77, 13.73], [-1.28, 5.56, 14.03], [-3.12, 7.74, 14.11], [0.22, 10.41, 14.21], [3.02, 10.37, 14.23], [1.64, 11.3, 14.64], [-1.17, 2.56, 15.22], [-1.17, 5.5, 15.77], [2.81, 7.97, 15.79], [4.34, 8.77, 16.04], [-2.59, 6.32, 16.32], [1.64, 11.62, 16.34], [-1.16, 3.87, 16.34], [0.22, 14.07, 16.36], [1.53, 8.77, 16.65], [-0.0, 0.22, 16.89], [-3.97, 5.5, 16.92], [1.64, 10.3, 17.47], [-1.17, 3.56, 18.04], [0.22, 10.37, 18.46], [3.02, 10.41, 18.48], [5.3, 7.74, 18.58], [1.53, 13.3, 18.65], [-1.28, 5.03, 18.96], [-0.0, 6.17, 19.23], [-0.0, 1.35, 19.61], [-2.81, 5.22, 19.78], [2.81, 10.05, 20.16], [1.53, 8.9, 20.43], [4.37, 9.45, 20.79], [2.52, 11.63, 20.85], [0.21, 14.27, 20.91], [-2.58, 6.49, 20.92], [-3.98, 7.4, 21.33], [-1.17, 6.42, 21.91], [-1.17, 1.63, 22.54], [-2.77, 4.12, 22.55], [-1.28, 4.97, 22.9], [3.03, 10.22, 23.05], [1.65, 7.81, 22.99], [4.41, 7.71, 23.11], [0.17, 10.28, 22.96], [1.53, 12.6, 23.46], [0.03, 4.69, 24.11], [1.57, 9.45, 23.48], [-4.07, 6.38, 24.27], [-1.13, 7.31, 24.56], [0.13, 14.17, 25.29], [-2.65, 6.73, 25.2], [0.01, 3.83, 25.63], [1.41, 9.57, 25.21], [4.31, 8.95, 25.68], [0.05, 2.21, 25.25], [2.57, 8.66, 26.02], [0.13, 6.14, 38.92], [-0.19, 8.29, 39.16], [2.31, 6.57, 36.78], [0.13, 6.14, 36.86], [0.13, 6.14, 34.6], [0.44, 3.99, 34.6], [2.31, 6.57, 32.32], [0.12, 6.14, 32.37], [0.16, 6.12, 30.12], [2.31, 6.57, 30.07], [2.38, 6.48, 27.94], [0.11, 6.16, 27.78], [-2.37, 7.86, 38.92], [-2.68, 10.01, 39.16], [-0.18, 8.29, 36.78], [-2.36, 7.86, 36.86], [-2.37, 7.86, 34.6], [-2.05, 5.71, 34.6], [-0.18, 8.3, 32.31], [-2.37, 7.86, 32.39], [-2.36, 7.89, 30.15], [-0.19, 8.29, 30.12], [-0.26, 8.22, 28.02], [-2.47, 7.91, 27.84], [0.75, 1.84, 38.92], [0.44, 3.99, 39.16], [-2.68, 10.01, 36.78], [0.76, 1.84, 36.86], [0.75, 1.84, 34.6], [-4.55, 7.43, 34.6], [-2.68, 10.02, 32.35], [0.75, 1.85, 32.4], [0.74, 1.89, 30.2], [-2.67, 10.03, 30.17], [-2.72, 10.15, 28.11], [0.78, 1.86, 27.91], [-1.74, 3.56, 38.92], [-2.06, 5.71, 39.16], [0.44, 3.99, 36.78], [-1.74, 3.56, 36.86], [-1.74, 3.56, 34.6], [4.18, 9.15, 34.6], [0.45, 4.0, 32.36], [-1.73, 3.56, 32.4], [-1.68, 3.58, 30.18], [0.45, 4.01, 30.07], [0.38, 4.05, 27.69], [-1.75, 3.56, 27.87], [1.37, 13.03, 38.92], [-4.55, 7.43, 39.16], [-2.05, 5.71, 36.78], [1.38, 13.02, 36.86], [1.38, 13.02, 34.6], [1.69, 10.87, 34.6], [-2.05, 5.71, 32.32], [1.37, 13.03, 32.4], [1.29, 12.99, 30.2], [-2.07, 5.72, 30.12], [-2.08, 5.7, 28.05], [1.35, 13.01, 27.83], [4.49, 7.0, 38.92], [4.18, 9.15, 39.16], [-4.55, 7.43, 36.78], [4.5, 7.0, 36.86], [4.5, 7.0, 34.6], [-0.81, 12.59, 34.6], [-4.55, 7.43, 32.36], [4.49, 7.0, 32.4], [4.46, 6.94, 30.18], [-4.56, 7.43, 30.17], [-4.64, 7.37, 28.12], [4.51, 6.94, 27.89], [2.0, 8.72, 38.92], [1.69, 10.87, 39.16], [4.19, 9.15, 36.78], [2.0, 8.72, 36.86], [2.0, 8.72, 34.6], [2.31, 6.57, 34.6], [4.18, 9.15, 32.35], [2.0, 8.72, 32.37], [1.98, 8.7, 30.09], [4.18, 9.15, 30.17], [4.31, 9.19, 28.06], [2.05, 8.72, 27.78], [-0.5, 10.45, 38.92], [-0.81, 12.6, 39.16], [1.69, 10.87, 36.78], [-0.49, 10.44, 36.86], [-0.49, 10.44, 34.6], [-0.18, 8.29, 34.6], [1.7, 10.87, 32.34], [-0.49, 10.44, 32.37], [-0.48, 10.48, 30.13], [1.71, 10.86, 30.14], [1.77, 10.94, 28.09], [-0.41, 10.49, 27.68], [2.62, 4.42, 38.92], [2.31, 6.57, 39.16], [-0.8, 12.59, 36.78], [2.63, 4.42, 36.86], [2.62, 4.42, 34.6], [-2.68, 10.01, 34.6], [-0.81, 12.59, 32.42], [2.63, 4.42, 32.38], [2.65, 4.45, 30.15], [-0.81, 12.58, 30.15], [-0.62, 12.67, 27.02], [2.71, 4.43, 27.73]], "relaxed_positions_A": [[-0.04, 8.5, 6.92], [-2.97, 10.08, 7.55], [-4.02, 8.8, 7.07], [-1.34, 9.38, 7.4], [2.19, 3.83, 7.2], [0.08, 6.88, 7.42], [2.95, 6.31, 7.77], [1.68, 7.31, 8.03], [4.45, 6.42, 8.53], [-1.21, 9.33, 9.21], [2.66, 4.72, 8.52], [-1.27, 12.6, 9.21], [-2.72, 10.05, 9.36], [1.59, 7.73, 9.7], [4.46, 7.7, 9.71], [0.17, 2.43, 9.7], [1.47, 4.97, 9.83], [-0.03, 11.85, 10.14], [-4.01, 9.36, 10.23], [1.62, 6.41, 10.78], [4.44, 7.4, 11.38], [0.22, 6.51, 11.8], [3.02, 6.5, 11.78], [-0.32, 11.62, 11.87], [-4.08, 9.43, 11.95], [-1.28, 8.9, 12.25], [-0.0, 10.05, 12.52], [-0.0, 12.97, 12.91], [-2.81, 9.09, 13.07], [2.81, 6.17, 13.46], [1.53, 5.03, 13.73], [-1.28, 13.3, 14.03], [2.49, 7.74, 14.11], [0.22, 2.66, 14.21], [-2.59, 10.37, 14.23], [1.64, 3.56, 14.64], [-1.17, 10.3, 15.22], [-1.17, 13.24, 15.77], [-2.81, 7.97, 15.79], [-1.28, 8.77, 16.04], [3.02, 6.32, 16.32], [1.64, 3.87, 16.34], [-1.16, 11.62, 16.34], [0.22, 6.32, 16.36], [-4.08, 8.77, 16.65], [-0.0, 7.97, 16.89], [1.64, 5.5, 16.92], [1.64, 2.56, 17.47], [-1.17, 11.3, 18.04], [0.22, 2.63, 18.46], [-2.59, 10.41, 18.48], [-0.32, 7.74, 18.58], [1.53, 5.56, 18.65], [-1.28, 12.77, 18.96], [-0.0, 13.92, 19.23], [-0.0, 9.09, 19.61], [2.81, 5.22, 19.78], [-2.81, 10.05, 20.16], [-4.08, 8.9, 20.43], [-1.28, 9.44, 20.7], [2.48, 3.88, 20.82], [0.23, 6.5, 20.91], [3.03, 6.51, 20.92], [1.64, 7.42, 21.33], [4.43, 6.44, 21.94], [-1.18, 9.4, 22.41], [2.78, 4.11, 22.51], [-1.3, 12.67, 22.74], [-2.62, 10.18, 22.98], [-4.01, 7.65, 23.03], [-1.19, 7.79, 22.93], [0.14, 2.34, 23.45], [1.64, 4.95, 23.46], [-0.05, 11.88, 23.62], [-3.93, 9.27, 23.56], [1.67, 6.53, 24.16], [4.44, 7.39, 24.83], [0.14, 6.3, 24.84], [2.8, 6.99, 25.4], [-0.52, 11.63, 25.26], [-4.0, 9.19, 25.3], [-1.16, 8.72, 25.57], [-0.17, 10.09, 25.88], [-2.77, 8.26, 26.08], [-0.04, 0.75, 6.92], [2.64, 10.08, 7.55], [1.6, 8.8, 7.07], [4.28, 9.38, 7.4], [2.19, 11.58, 7.2], [0.08, 14.63, 7.42], [-2.66, 6.31, 7.77], [-3.93, 7.31, 8.03], [-1.16, 6.42, 8.53], [4.41, 9.33, 9.21], [-2.96, 4.72, 8.52], [-1.27, 4.86, 9.21], [2.89, 10.05, 9.36], [-4.03, 7.73, 9.7], [-1.15, 7.7, 9.71], [0.17, 10.17, 9.7], [1.47, 12.72, 9.83], [-0.03, 4.11, 10.14], [1.6, 9.36, 10.23], [-4.0, 6.41, 10.78], [-1.17, 7.4, 11.38], [0.22, 14.25, 11.8], [-2.6, 6.5, 11.78], [-0.32, 3.87, 11.87], [1.53, 9.43, 11.95], [4.34, 8.9, 12.25], [-0.0, 2.3, 12.52], [-0.0, 5.22, 12.91], [2.81, 9.09, 13.07], [-2.81, 6.17, 13.46], [1.53, 12.77, 13.73], [-1.28, 5.56, 14.03], [-3.12, 7.74, 14.11], [0.22, 10.41, 14.21], [3.02, 10.37, 14.23], [1.64, 11.3, 14.64], [-1.17, 2.56, 15.22], [-1.17, 5.5, 15.77], [2.81, 7.97, 15.79], [4.34, 8.77, 16.04], [-2.59, 6.32, 16.32], [1.64, 11.62, 16.34], [-1.16, 3.87, 16.34], [0.22, 14.07, 16.36], [1.53, 8.77, 16.65], [-0.0, 0.22, 16.89], [-3.97, 5.5, 16.92], [1.64, 10.3, 17.47], [-1.17, 3.56, 18.04], [0.22, 10.37, 18.46], [3.02, 10.41, 18.48], [5.3, 7.74, 18.58], [1.53, 13.3, 18.65], [-1.28, 5.03, 18.96], [-0.0, 6.17, 19.23], [-0.0, 1.35, 19.61], [-2.81, 5.22, 19.78], [2.81, 10.05, 20.16], [1.53, 8.9, 20.43], [4.37, 9.45, 20.79], [2.53, 11.63, 20.85], [0.21, 14.27, 20.91], [-2.58, 6.49, 20.92], [-3.98, 7.4, 21.34], [-1.17, 6.42, 21.91], [-1.18, 1.63, 22.55], [-2.77, 4.13, 22.56], [-1.28, 4.97, 22.92], [3.02, 10.22, 23.05], [1.64, 7.81, 23.0], [4.4, 7.72, 23.11], [0.17, 10.28, 22.97], [1.53, 12.62, 23.46], [0.02, 4.68, 24.15], [1.56, 9.45, 23.5], [-4.07, 6.39, 24.29], [-1.13, 7.31, 24.57], [0.13, 14.19, 25.3], [-2.65, 6.73, 25.22], [-0.0, 3.84, 25.66], [1.4, 9.55, 25.22], [4.29, 8.96, 25.69], [0.04, 2.22, 25.28], [2.55, 8.65, 26.05], [0.13, 6.16, 38.96], [-0.18, 8.31, 39.19], [2.32, 6.59, 36.82], [0.13, 6.16, 36.9], [0.13, 6.16, 34.64], [0.44, 4.0, 34.64], [2.33, 6.59, 32.35], [0.13, 6.16, 32.42], [0.15, 6.12, 30.17], [2.3, 6.58, 30.13], [2.41, 6.49, 28.0], [0.11, 6.17, 27.84], [-2.37, 7.88, 38.96], [-2.68, 10.03, 39.19], [-0.18, 8.31, 36.82], [-2.36, 7.88, 36.9], [-2.36, 7.88, 34.64], [-2.05, 5.73, 34.64], [-0.19, 8.31, 32.31], [-2.37, 7.88, 32.41], [-2.34, 7.89, 30.16], [-0.18, 8.31, 30.15], [-0.27, 8.21, 28.06], [-2.45, 7.91, 27.86], [0.75, 1.86, 38.96], [0.44, 4.01, 39.19], [-2.67, 10.03, 36.82], [0.76, 1.85, 36.9], [0.76, 1.85, 34.64], [-4.55, 7.45, 34.64], [-2.68, 10.02, 32.35], [0.76, 1.86, 32.44], [0.72, 1.92, 30.2], [-2.68, 10.04, 30.18], [-2.76, 10.16, 28.13], [0.78, 1.87, 27.93], [-1.74, 3.58, 38.96], [-2.06, 5.73, 39.19], [0.45, 4.0, 36.82], [-1.74, 3.57, 36.9], [-1.74, 3.57, 34.64], [4.19, 9.17, 34.64], [0.45, 4.01, 32.38], [-1.74, 3.58, 32.43], [-1.72, 3.59, 30.21], [0.45, 4.02, 30.12], [0.35, 4.05, 27.79], [-1.76, 3.58, 27.91], [1.38, 13.04, 38.96], [-4.55, 7.45, 39.19], [-2.05, 5.72, 36.82], [1.38, 13.04, 36.9], [1.38, 13.04, 34.64], [1.69, 10.89, 34.64], [-2.07, 5.73, 32.34], [1.37, 13.03, 32.43], [1.33, 13.01, 30.22], [-2.06, 5.73, 30.14], [-2.09, 5.71, 28.06], [1.34, 13.03, 27.85], [4.49, 7.02, 38.96], [4.18, 9.17, 39.19], [-4.54, 7.45, 36.82], [4.5, 7.02, 36.9], [4.5, 7.02, 34.64], [-0.8, 12.61, 34.64], [-4.56, 7.45, 32.36], [4.49, 7.01, 32.44], [4.48, 6.95, 30.19], [-4.55, 7.46, 30.19], [-4.63, 7.39, 28.13], [4.52, 6.94, 27.93], [2.0, 8.74, 38.96], [1.69, 10.89, 39.19], [4.19, 9.17, 36.82], [2.01, 8.74, 36.9], [2.0, 8.74, 34.64], [2.31, 6.59, 34.64], [4.2, 9.16, 32.35], [2.0, 8.74, 32.4], [1.99, 8.72, 30.14], [4.18, 9.15, 30.19], [4.31, 9.2, 28.08], [2.04, 8.72, 27.8], [-0.5, 10.46, 38.96], [-0.81, 12.61, 39.19], [1.69, 10.89, 36.82], [-0.49, 10.46, 36.9], [-0.49, 10.46, 34.64], [-0.18, 8.31, 34.64], [1.69, 10.88, 32.35], [-0.49, 10.46, 32.41], [-0.47, 10.51, 30.16], [1.71, 10.88, 30.15], [1.77, 10.96, 28.09], [-0.44, 10.49, 27.7], [2.62, 4.44, 38.96], [2.31, 6.59, 39.19], [-0.8, 12.61, 36.82], [2.63, 4.43, 36.9], [2.63, 4.43, 34.64], [-2.68, 10.03, 34.64], [-0.8, 12.6, 32.44], [2.63, 4.44, 32.43], [2.66, 4.46, 30.2], [-0.81, 12.6, 30.19], [-0.59, 12.69, 27.04], [2.71, 4.45, 27.81]], "largest_force_eV_per_A": 0.053}, "notes_on_the_results": {"known_limit": "Against measurements of liquid metals on crystals with a gap, this method's works of separation did worse than predicting no change. They are those of ideal, clean faces, and can be many times the measured ones, above all on diamond, SiC and nitrides. ", "warnings": ["Alone, the slab of Si₃N₄ has states deep in its gap, as a face that isn't fully reconstructed does. Its bare levels, the dipole and the work may therefore be far from a real surface's, and so may the line-up where the crystals hardly bond."]}, "run_times": ["structure search with the learned potential PET-MAD and D3 (276 atoms): 1,552 s on 16 vCPUs (AMD EPYC).", "r²SCAN+rVV10 potentials and edges of a bulk crystal in our DFT code (28 atoms): 8 s on 16 vCPUs (AMD EPYC).", "HSE06 band edges of a bulk crystal in our DFT code (28 atoms): 12 s on 16 vCPUs (AMD EPYC).", "r²SCAN+rVV10 relaxation of a slab in our DFT code, 5 runs (108 to 276 atoms): 69 to 1,184 s each on 16 vCPUs (AMD EPYC, Intel Xeon).", "r²SCAN+rVV10 single point of a slab in our DFT code, 2 runs (276 atoms): 231 to 433 s each on 60 vCPUs (Intel Xeon).", "r²SCAN+rVV10 single point of a slab in our DFT code, 3 runs (108 to 168 atoms): 106 to 118 s each on 16 vCPUs (AMD EPYC)."]}